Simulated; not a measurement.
{"formula": "La6IrI10", "space_group": "P-1", "property": "magnetic ground state among collinear orders", "method": {"name": "r²SCAN+rVV10", "program": "dft", "known_error": "On insulators without a U in our tests, it told rightly whether a magnet has a net moment or is an antiferromagnet in 124 of 135, missed measured ordered moments by 0.4 μB on average, and gave an order to 9 of 22 that really have none. Its competing phases and elements may have used any of our builds. Put on one zero, their energies agreed within 0.13 meV per atom in nine of ten, but about one magnetic run in fifty ended in another state."}, "notes": ["The moments are spins alone, and a site's is that within a sphere whose radius is about 0.4 of its atom's shortest bond.", "A label such as La1 counts that element's sites, in the structure's order.", "The values leave out spin–orbit coupling."], "caution": "Some of these results are doubtful; see the notes after them.", "values": {"magnetic_order": "antiferromagnetic", "kind_of_order_is_decided_in_this_method": true, "net_moment_μB_per_formula_unit": 0.0, "site_moments_μB": {"La1": [0.04, -0.04], "La2": [0.05, -0.05], "La3": [0.06, -0.06], "Ir": [0.06, -0.06], "I3": [0.01, -0.01]}, "list_of_orders": [{"order": "the ground state's order (spins opposed in all of the Ir–La2 pairs at 2.74 Å, all of the La3–La3 pairs at 4.89 Å, none of the La1–La1 pairs at 4.90 Å, none of the La2–La2 pairs at 4.98 Å, none of the La2–La3 pairs at 6.61 Å, none of the La1–La2 pairs at 6.63 Å and all at 6.65 Å)", "energy_meV_per_magnetic_atom": -0.3}, {"order": "spins opposed in all of the Ir–La2 pairs at 2.74 Å, all of the La3–La3 pairs at 4.89 Å, all of the La1–La1 pairs at 4.90 Å, none of the La2–La2 pairs at 4.98 Å, none of the La2–La3 pairs at 6.61 Å, all of the La1–La2 pairs at 6.63 Å and all at 6.65 Å", "energy_meV_per_magnetic_atom": -0.3}, {"order": "spins opposed in all of the Ir–La2 pairs at 2.74 Å, all of the La3–La3 pairs at 4.89 Å, none of the La1–La1 pairs at 4.90 Å, all of the La2–La2 pairs at 4.98 Å, all of the La2–La3 pairs at 6.61 Å, none of the La1–La2 pairs at 6.63 Å and all at 6.65 Å", "energy_meV_per_magnetic_atom": -0.2}, {"order": "spins opposed in all of the Ir–La2 pairs at 2.74 Å, all of the La3–La3 pairs at 4.89 Å, all of the La1–La1 pairs at 4.90 Å, all of the La2–La2 pairs at 4.98 Å, all of the La2–La3 pairs at 6.61 Å, all of the La1–La2 pairs at 6.63 Å and all at 6.65 Å", "energy_meV_per_magnetic_atom": -0.1}, {"order": "parallel spins", "energy_meV_per_magnetic_atom": 0}]}, "structure": {"cell": {"a": 8.03, "b": 9.897, "c": 10.082, "alpha": 108.76, "beta": 106.33, "gamma": 97.26}, "sites": [["La", "2i", 0.0233, 0.9044, 0.6986], ["La", "2i", 0.1138, 0.7604, 0.0371], ["La", "2i", 0.3684, 0.181, 0.1385], ["Ir", "1a", 0, 0, 0], ["I", "2i", 0.089, 0.8139, 0.3684], ["I", "2i", 0.1969, 0.6312, 0.7251], ["I", "2i", 0.274, 0.4698, 0.0854], ["I", "2i", 0.3793, 0.2784, 0.4733], ["I", "2i", 0.4489, 0.0916, 0.8149]], "relaxed_in": "r²SCAN+rVV10", "starting_structure": "a guess, made by putting other elements into another crystal's structure, and relaxing or resizing it with learned potentials"}, "ground_state": {"method": "r²SCAN+rVV10", "program": "dft", "energy_above_hull_meV_per_atom": 12}, "notes_on_the_results": {"notes": ["By their coarse meshes of k-points, the list's energies can be several meV off.", "Spins are opposed in all of the Ir–La2 pairs at 2.74 Å and in all of the Ir–La3 pairs at 2.94 Å. The pairs that I bridges at over 140° are La–I–La at 6.61 Å (171°) and 6.63 Å (171°), all parallel; and La–I–La at 6.65 Å (170°), all opposed. Each spin is spread over several atoms or lies between them. The spin density's absolute value adds up to 1.26 μB per formula unit, and the moments within atomic spheres, without their signs, to 0.40. The state that counts as parallel spins has a net moment of 1.00 μB per formula unit.", "This is the lowest state found from 24 collinear starts. The list's distances and energies, per La or Ir atom, are from rougher runs with fewer k-points, on the structure relaxed from parallel spins. With the full k-points, and relaxed only where that promised a gain, this state lies 0.2 meV per La or Ir atom below parallel spins. Relaxing this order promised next to no gain, so its structure is the one to which the parallel start relaxed. Most of the moment lies outside the spheres of the atoms that count as magnetic, so these energies aren't couplings between those atoms' spins. The list leaves out the starts that lost their opposed spins, or that were compared only on other k-points, and some higher states. On the structure relaxed from parallel spins, this order lies 0.2 meV per La or Ir atom below them with the full k-points, and 0.2 below them with a finer mesh.", "The ground state's band edges weren't searched for again with spin–orbit coupling, so its gap with that may be too wide.", "In r²SCAN+rVV10, a gap as narrow as this crystal's is often half the real one, or less."]}}